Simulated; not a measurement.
{"series": "Interstitials at the coherent twin boundary on (1 1 1) in fcc Au", "what_changes": "the guest", "about": "These values are gathered from the members' own records, and the series may have further members that aren't given here. A pair of members is compared in the methods that have both. The methods disagree on it if two put it in opposite orders, each by more than any stated margin, and it's otherwise too close to tell if one is within that margin. Signs are counted likewise. A percentage is null where the mean size is within the margin. Agreement between methods doesn't show that they're right.", "quantities": [{"quantity": "the segregation energy on the lowest site found in the fault's own layers, in eV", "methods_and_checks": ["Each energy is against a site far from the fault, and is negative where the fault binds the guest. r²SCAN relaxed a member in VASP 6.6.1, with plane waves and PAW, and any other functional is a single point on that structure, scaled to its own volume but for HSE06 and TASK. These segregation energies haven't been checked against measurements. Any checks and tests that are quoted were made in another program, our DFT code, on like cells. On six nonmagnetic solutes in metals, the two programs' segregation energies differed on average by 0.005 eV (6%) in r²SCAN, and 0.006 (9%) in PBEsol and RPBE."], "members": [{"member": "interstitial H", "r2SCAN": -0.03, "PBEsol": -0.039, "RPBE": -0.025}, {"member": "interstitial B", "r2SCAN": -0.17, "PBEsol": -0.179, "RPBE": -0.134}, {"member": "interstitial C", "r2SCAN": -0.081, "PBEsol": -0.094, "RPBE": -0.069}, {"member": "interstitial N", "r2SCAN": -0.073, "PBEsol": -0.083, "RPBE": -0.059}], "agreement": {"margin": 0.01, "all methods": {"on_each_member's_sign": {"agree": 4, "disagree": 0}, "on_each_pair's_order": {"agree": 5, "disagree": 0, "too_close_to_tell": 1}}, "PBEsol against r2SCAN": {"on_each_member's_sign": {"agree": 4, "disagree": 0}, "on_each_pair's_order": {"agree": 5, "disagree": 0, "too_close_to_tell": 1}, "mean_difference": -0.0102, "mean_absolute_difference_as_percent_of_the_mean_size": 11.6, "mean_absolute_difference_in_changes_between_members_as_percent_of_their_mean_size": 3.0}, "RPBE against r2SCAN": {"on_each_member's_sign": {"agree": 4, "disagree": 0}, "on_each_pair's_order": {"agree": 5, "disagree": 0, "too_close_to_tell": 1}, "mean_difference": 0.0168, "mean_absolute_difference_as_percent_of_the_mean_size": 18.9, "mean_absolute_difference_in_changes_between_members_as_percent_of_their_mean_size": 22.2}}}]}